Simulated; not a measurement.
{"reaction": "HfCp2Cl2 + cyclo[CH2SiH2CH2SiH2] → Hf(CH2SiH2CH2SiH2(cyclo[CHCHCHCHCH]))CpCl2", "site": "cyclo[CH2SiH2CH2SiH2] stands for a carbosilane ring of two Si. The surface is a low-k SiOCH.", "what": "Exchange, which opens the ring. It breaks Hf–C and Si–C, and makes Hf–C and Si–C.", "abbreviations": {"Cp": "cyclopentadienyl, C5H5"}, "about": "In area-selective deposition, unwanted growth often starts at a few sites or flaws of the surface that should stay bare. This is one first reaction at such a site, of a precursor, a fragment of one, an inhibitor, a co-reactant or a by-product. The second reactant is a small molecule that stands for one site of a surface, and its other groups only cap the bonds that would go on into the solid. It's free in the gas, so it lacks the solid's stiffness, crowding and neighbouring sites, and a cap that bends round and binds can set a value or a trend. Each molecule is taken as a monomer, though some dimerise, as many of Al's do. The entropies and rates are those of two free molecules, so they don't give a chance of sticking to a surface. The reaction was listed by rule, so the same pair may react faster in another way, and its molecules may never have been made. A complex may be held by a cap, and needn't be the lowest. Formulas show which atoms were joined at the start, and no multiple bonds.", "method": {"program": "PySCF 2.15.1, in Gaussian basis sets with density fitting. Elements beyond Kr have scalar-relativistic core potentials, and lighter ones no relativity.", "search": "The learned potential OrbMol-v2 searched each molecule's shapes, conformers and spins. It sought the path from random guesses with the bonds half made, and by drawing the free molecules together, and followed each saddle down on both sides. Isomers of one complex are taken to interconvert freely.", "structures": "The lowest few forms of each molecule and the lowest path's saddles were relaxed in ωB97X-D3(BJ), in def2-TZVP with def2-SVP on C and H. So were that path's intermediates, and the reactants' complex and the deepest one where the potential binds them by over 34 kJ/mol, in one whole spin. That functional also gave the harmonic vibrations (by finite differences), the dipoles, the Mayer bond orders and the Hirshfeld charges, whose free atoms are spherical, spin-restricted Hartree–Fock ones.", "energies": "Single points on those structures in def2-TZVPD, with no counterpoise correction. ωB97M-V is the main method, and each molecule has the spin that is lowest in it. Open shells are unrestricted, and so is a singlet saddle, pair's complex or molecule with a partly filled d shell, where ωB97X-D3(BJ) finds that lower. Those states were tested for stability only in that functional, from which the others start. The d⁰ molecules of Cr, Ru and Os were tested too, unless a doubt says otherwise, but are taken as open shells only where all four functionals prefer that by 8 kJ/mol or more, since exact exchange favours it. Other singlet molecules are restricted and untested. r²SCAN has no exact exchange, and usually puts barriers too low. Spin–orbit coupling is left out, but for the levels of free O, OH and halogen atoms, which are from separate first-order PBE0 runs in our DFT code.", "thermal_terms": "Ideal gases at 1 bar, of rigid rotors with unscaled harmonic vibrations, each in one conformer. The entropy of modes under about 100 cm⁻¹ is damped by Grimme's formula. All the methods share these terms.", "rates": "Transition-state theory from the free reactants over each saddle, with Eckart's tunnelling. That is in series with their meeting, as hard spheres 5 Å across, and with the products' parting, by detailed balance with such a meeting (or for a single product, with its falling apart at kT/h). They're forward rates, in the limit of high pressure, with any complex in a steady state. An error of 10 kJ/mol changes one eightfold at 300 °C. The shared entropies' error can be tenfold too, and isn't in the spread."}, "known_errors": ["Against measurements on small molecules, ωB97M-V missed three of our five marks. Its reaction enthalpies are off by 7 kJ/mol on average (8%) in 27 cases with no transition metal, which passed, and by 20 (24%) in 14 with one, which missed. Its 16 rates of abstraction are off threefold on average, which passed. Its 12 other rates are off twentyfold, and their changes between like cases by 106%, which missed. The worst are its only two of transition metals: Ti(NMe2)4 with NH3 is ten million times too slow, for no known reason, and Fe(CO)4 with H2, which changes spin, 20,000 times too fast. Its 20 activation energies are off by 7 kJ/mol (42%), which missed. In that order CCSD(T), which lacks that Ti case, is off by 6%, 16%, elevenfold, eightfold and 21%. Four more cases have no calculated rate. Nearly all the rates are of silanes and germanes, and none is of Mo, W, Ru, Rh or Ir, nor of an exchange between centres, a silylation, an addition to an oxo or a transfer of O.", "In 47 random cases with a rate, most of them small, a separate search from other random starts gave one over ten times higher in 1 (2%), by 300,000 times, and over ten times lower in 2.", "DFT refines only the potential's lowest saddle for a stage, unless that fails. ", "No site's model was checked against a measurement on a surface. So a small difference between two sites may be chance."], "molecules": {"HfCp2Cl2": {"spin": "singlet", "reacting_bonds": ["Hf–C 2.48 Å, order 0.39; summed over that group's 5 donor atoms, 1.80"], "charges_e": ["Hf +0.51"], "dipole_D": 4.73, "symmetry_number": 2}, "cyclo[CH2SiH2CH2SiH2]": {"spin": "singlet", "reacting_bonds": ["Si–C 1.89 Å, order 1.03"], "charges_e": ["Si +0.34"], "dipole_D": 0.4, "symmetry_number": 2}, "Hf(CH2SiH2CH2SiH2(cyclo[CHCHCHCHCH]))CpCl2": {"spin": "singlet", "reacting_bonds": ["Hf–C 2.20 Å, order 0.99", "Si–C 1.91 Å, order 0.92"], "charges_e": ["Hf +0.58", "Si +0.34"], "dipole_D": 2.68, "symmetry_number": 1}}, "the_parted_bond_in_the_product": "Hf–C 5.19 Å, order 0.00", "reaction_enthalpy_at_298_K_kJ_mol": {"ωB97M-V": 44.7, "PW6B95-D3(BJ)": 59.3, "PBE0-D3(BJ)": 39.8, "r²SCAN-D4": 38.6, "range": "20.7 kJ/mol, 45% of their mean size", "signs": "agree"}, "of_which_zero_point_kJ_mol": -1.0, "reaction_entropy_at_298_K_J_mol_K": -153.3, "ωB97M-V_reaction_free_energy_at_1_bar_kJ_mol": {"100 °C": 103.4, "200 °C": 120.9, "300 °C": 138.5, "400 °C": 156.1}, "paths": [{"whole_spin": "singlet", "tries": 184, "path": "The lowest found. A lower one may exist.", "stages": [{"saddle_between": "the reactants' complex and the product, by descents on the potential, whose saddle is like this one", "imaginary_mode_cm-1": "162i", "enthalpy_over_the_free_reactants_at_298_K_kJ_mol": {"ωB97M-V": 205.2, "PW6B95-D3(BJ)": 187.0, "PBE0-D3(BJ)": 189.0, "r²SCAN-D4": 195.9, "range": "18.2 kJ/mol, 9% of their mean size", "signs": "agree"}, "of_which_zero_point_kJ_mol": 5.7, "entropy_at_298_K_J_mol_K": -200.9, "parting": ["Hf–C 2.56 Å, order 0.47; summed over that group's 5 donor atoms, 0.71", "Si–C 2.05 Å, order 0.70"], "forming": ["Hf–C 2.44 Å, order 0.54", "Si–C 2.43 Å, order 0.36"], "other_bonds_between_the_two": ["Hf–H 2.37 Å, order 0.13", "Hf–Si 2.91 Å, order 0.31", "Hf–H 2.11 Å, order 0.23", "C–Si 2.39 Å, order 0.30"], "charge_on_the_first_reactants_atoms_e": -0.01, "structure_Å": "Hf 0.00 0.00 0.00; C -0.42 -0.79 -2.88; H -0.10 0.13 -3.36; C -1.46 -0.88 -1.91; H -2.12 -0.04 -1.67; C -1.77 -2.27 -1.75; H -2.54 -2.67 -1.08; C -0.92 -3.01 -2.55; H -0.87 -4.10 -2.60; C -0.05 -2.12 -3.24; H 0.64 -2.39 -4.04; C -0.46 -0.70 2.35; H 0.38 -1.11 2.91; C -0.79 0.67 2.26; H -0.25 1.49 2.72; C -1.92 0.79 1.42; H -2.41 1.73 1.13; C -2.28 -0.50 0.98; H -3.12 -0.74 0.32; C -1.37 -1.43 1.55; H -1.38 -2.51 1.41; Cl 2.11 0.65 1.05; Cl -0.43 2.13 -1.02; C 1.08 -2.15 -0.42; H 0.13 -2.70 -0.35; H 1.41 -1.81 0.58; Si 1.78 -1.08 -2.02; H 2.05 -0.64 -3.43; H 1.52 0.29 -1.44; C 3.46 -1.85 -1.56; H 3.87 -1.23 -0.75; H 4.20 -1.98 -2.36; Si 2.55 -3.27 -0.80; H 2.17 -4.31 -1.79; H 3.10 -3.93 0.42"}]}], "rates": {"°C": [100, 200, 300, 400], "log10_rate_constant_cm3_per_molecule_and_s": {"ωB97M-V": [-45.6, -39.4, -35.3, -32.4], "PW6B95-D3(BJ)": [-43.1, -37.4, -33.6, -30.9], "PBE0-D3(BJ)": [-43.4, -37.6, -33.8, -31.1], "r²SCAN-D4": [-44.3, -38.3, -34.4, -31.6], "range": [2.5, 2.0, 1.7, 1.5]}, "ωB97M-V_log10_chance_per_collision": [-36.0, -29.8, -25.8, -22.9], "ωB97M-V_limited_at_300_°C_by": "a saddle", "ωB97M-V_tunnelling_factor_at_the_highest_saddle": [1.0, 1.0, 1.0, 1.0]}, "doubts": ["Some of these results are doubtful; see the notes after them."], "notes_on_the_results": {"doubts": ["The highest saddle is also held by another of the model's groups (Hf–H 2.11 Å, order 0.23). Unless that is a neighbouring group of the site itself, a surface may not offer it, so the saddle may lie too low."]}, "run_times": ["search over shapes, conformers and spins, with the learned potential OrbMol-v2, 2 runs (12 to 23 atoms): 24 to 182 s each on 4 vCPUs (AMD EPYC).", "ωB97X-D3(BJ) relaxations and vibrations, and single points in four functionals, in PySCF (23 atoms): 2,091 s on 16 vCPUs (AMD EPYC).", "ωB97X-D3(BJ) relaxations and vibrations, and single points in four functionals, in PySCF (12 atoms): 348 s on 4 vCPUs (AMD EPYC).", "search over shapes, conformers and spins, with the learned potential OrbMol-v2 (35 atoms): 246 s on 16 vCPUs (Intel Xeon).", "ωB97X-D3(BJ) relaxations and vibrations, and single points in four functionals, in PySCF (35 atoms): 6,151 s on 32 vCPUs (AMD EPYC).", "search for a reaction's path, with the learned potential OrbMol-v2, 2 runs (35 atoms): 2,482 to 2,484 s each on 16 vCPUs (AMD EPYC, Intel Xeon).", "ωB97X-D3(BJ) saddle search and vibrations, and single points in four functionals, in PySCF (35 atoms): 5,331 s on 32 vCPUs (AMD EPYC)."]}